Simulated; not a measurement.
{"series": "Paramagnetic pairs with Ga on a site of As in zinc-blende GaAs, at the charge -1", "what_changes": "its partner (a small v is a vacancy)", "about": "These values are gathered from the members' own records, and the series may have further members that aren't given here. A pair of members is compared in the methods that have both. The methods disagree on it if two put it in opposite orders, each by more than any stated margin, and it's otherwise too close to tell if one is within that margin. Signs are counted likewise. A percentage is null where the mean size is within the margin. Agreement between methods doesn't show that they're right.", "quantities": [{"quantity": "the principal hyperfine coupling of ⁷⁵As, for the shell and along the axis where it's largest in HSE06, in MHz", "methods_and_checks": ["These are calculated by DFT in VASP, in HSE06, a dielectric-dependent PBE0, r²SCAN and PBEsol, all at HSE06's static structure, with no spin–orbit coupling. Even in the hybrids, a small isotropic part can be off by tens of per cent or more for that reason, as each record's tests on radicals show. Each cell has one k-point. For the same spin density a coupling goes as 1/S. Against measured couplings, HSE06's median error in size was 7% for nuclei other than transition-metal guests' own, which passed our check, and 39% for those, which missed it: d³ and d⁵ ions were too small, and the d⁷ and d⁸ ions of Co, Ni and Cu too large."], "members": [{"member": "As_Ga, S = 1/2", "note": "never the lowest charge", "HSE06": 2162.0, "DD-PBE0": 1877.0, "r²SCAN": 2034.0, "PBEsol": 1613.0}, {"member": "B_Ga, S = 1/2", "HSE06": 158.0, "DD-PBE0": 142.0, "r²SCAN": 162.0, "PBEsol": 134.0}, {"member": "Ga_As, S = 1/2", "note": "its one k-point may be rough. In PBEsol this coupling differs between the one k-point and a mesh by 32% of the larger.", "HSE06": 110.0, "DD-PBE0": 106.0, "r²SCAN": 121.0, "PBEsol": 104.0}, {"member": "N_As, S = 1/2", "HSE06": 95.7, "DD-PBE0": 86.8, "r²SCAN": 102.0, "PBEsol": 83.7}], "agreement": {"margin": 1.0, "all methods": {"on_each_member's_sign": {"agree": 4, "disagree": 0}, "on_each_pair's_order": {"agree": 6, "disagree": 0}}, "DD-PBE0 against HSE06": {"on_each_member's_sign": {"agree": 4, "disagree": 0}, "on_each_pair's_order": {"agree": 6, "disagree": 0}, "mean_difference": -78.5, "mean_absolute_difference_as_percent_of_the_mean_size": 12.4, "mean_absolute_difference_in_changes_between_members_as_percent_of_their_mean_size": 13.6}, "r²SCAN against HSE06": {"on_each_member's_sign": {"agree": 4, "disagree": 0}, "on_each_pair's_order": {"agree": 6, "disagree": 0}, "mean_difference": -26.7, "mean_absolute_difference_as_percent_of_the_mean_size": 5.9, "mean_absolute_difference_in_changes_between_members_as_percent_of_their_mean_size": 6.7}, "PBEsol against HSE06": {"on_each_member's_sign": {"agree": 4, "disagree": 0}, "on_each_pair's_order": {"agree": 6, "disagree": 0}, "mean_difference": -148.0, "mean_absolute_difference_as_percent_of_the_mean_size": 23.4, "mean_absolute_difference_in_changes_between_members_as_percent_of_their_mean_size": 26.3}}}, {"quantity": "the principal hyperfine coupling of ⁶⁹Ga, for the shell and along the axis where it's largest in HSE06, in MHz", "methods_and_checks": ["These are calculated by DFT in VASP, in HSE06, a dielectric-dependent PBE0, r²SCAN and PBEsol, all at HSE06's static structure, with no spin–orbit coupling. Even in the hybrids, a small isotropic part can be off by tens of per cent or more for that reason, as each record's tests on radicals show. Each cell has one k-point. For the same spin density a coupling goes as 1/S. Against measured couplings, HSE06's median error in size was 7% for nuclei other than transition-metal guests' own, which passed our check, and 39% for those, which missed it: d³ and d⁵ ions were too small, and the d⁷ and d⁸ ions of Co, Ni and Cu too large."], "members": [{"member": "As_Ga, S = 1/2", "note": "never the lowest charge. In PBEsol this coupling differs between the one k-point and a mesh by 25% of the larger.", "HSE06": 69.8, "DD-PBE0": 80.7, "r²SCAN": 77.1, "PBEsol": 89.8}, {"member": "B_Ga, S = 1/2", "HSE06": 630.0, "DD-PBE0": 548.0, "r²SCAN": 565.0, "PBEsol": 483.0}, {"member": "Ga_As, S = 1/2", "note": "its one k-point may be rough. In PBEsol this coupling differs between the one k-point and a mesh by 19% of the larger.", "HSE06": 392.0, "DD-PBE0": 317.0, "r²SCAN": 318.0, "PBEsol": 272.0}, {"member": "N_As, S = 1/2", "note": "In PBEsol this coupling differs between the one k-point and a mesh by 14% of the larger.", "HSE06": 591.0, "DD-PBE0": 510.0, "r²SCAN": 523.0, "PBEsol": 463.0}], "agreement": {"margin": 1.0, "all methods": {"on_each_member's_sign": {"agree": 4, "disagree": 0}, "on_each_pair's_order": {"agree": 6, "disagree": 0}}, "DD-PBE0 against HSE06": {"on_each_member's_sign": {"agree": 4, "disagree": 0}, "on_each_pair's_order": {"agree": 6, "disagree": 0}, "mean_difference": -56.8, "mean_absolute_difference_as_percent_of_the_mean_size": 14.8, "mean_absolute_difference_in_changes_between_members_as_percent_of_their_mean_size": 15.1}, "r²SCAN against HSE06": {"on_each_member's_sign": {"agree": 4, "disagree": 0}, "on_each_pair's_order": {"agree": 6, "disagree": 0}, "mean_difference": -49.9, "mean_absolute_difference_as_percent_of_the_mean_size": 12.7, "mean_absolute_difference_in_changes_between_members_as_percent_of_their_mean_size": 13.1}, "PBEsol against HSE06": {"on_each_member's_sign": {"agree": 4, "disagree": 0}, "on_each_pair's_order": {"agree": 6, "disagree": 0}, "mean_difference": -93.8, "mean_absolute_difference_as_percent_of_the_mean_size": 24.7, "mean_absolute_difference_in_changes_between_members_as_percent_of_their_mean_size": 27.1}}}]}